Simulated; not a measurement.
{"material": "R-3m RbErS₂(10-14) on R3m InGaZnO₄(11-20)", "family": "junctions of semiconductors and insulators", "design": {"substrate": "InGaZnO4", "film": "RbErS2", "fit": 1}, "method": "One abrupt interface between two stoichiometric slabs in vacuum, at 0 K, with the film strained to the substrate. Indices are on the axes of each space group's standard setting. Each crystal was relaxed beforehand in r²SCAN+rVV10 in VASP. The learned potential PET-MAD ranked its faces and endings, and with D3 chose the arrangement, and but for magnetic metals and some other magnets set the film's thinning and inner displacements and each slab's far face, which DFT holds as they are. r²SCAN+rVV10 in our DFT code (PAW, 480 eV, dipole correction) relaxed up to 6 Å on each side of the interface, and the same atoms of each slab alone, for up to three pairs of endings. The values are those of the pair with the highest work of separation less the cost of its two cuts, which is the potential's less what the bare slabs gain in DFT. Band edges are those of the unstrained bulk crystals in HSE06, plus any spin–orbit shift from r²SCAN in VASP, lined up by the atoms' potentials in each slab's middle, and followed to the interface along any field there.", "check_against_measurements": {"summary": "The valence offsets were compared with published measurements on 103 pairs, whatever face was measured, and the conduction offsets on 40, many of them derived from measured gaps. They were 0.91 and 0.93 eV off (root mean square). Half of the valence offsets were within 0.38 eV, but 19 missed by over 1 eV, and the worst by 3.9 eV. Sorted afterwards, those with a face that is said to be made neutral by a partly filled plane, or with a warning of a field, did no better than predicting no change, and those with a gap of over 6 eV were about 1.2 eV off. The work and the dipole are unchecked. About a fifth of the library was added after this comparison: most of its magnets, ordered alloys and semimetals, every crystal of over 24 atoms, and those with Pr, Nd or a noble gas.", "properties": {"valence offset": {"bar": "missed, with a mean error in a change of 0.92 eV, against a bar of 0.35 and 1.76 for predicting no change", "least_change_taken_as_resolved": "0.95 eV"}, "conduction offset": {"bar": "missed, with a mean error in a change of 0.70 eV, against a bar of 0.35 and 1.42 for predicting no change", "least_change_taken_as_resolved": "0.95 eV"}}}, "known_limit": "Where our DFT code holds a lanthanide's 4f shell in the core, it uses pslibrary's PAW files with an added f projector. That projector was set by agreement with VASP, so a repeat in VASP isn't wholly independent. Our DFT code often warns that a k-mesh, which is shifted off Γ, lacks the crystal's symmetry. For 107 bulk crystals with that warning, the HSE06 gaps were within 0.1 eV of VASP's. Its effect on the slabs is untested.", "warnings": ["The 4f electrons of Er are held in the core, as for a trivalent atom, by pslibrary's PAW files with an added f projector that was set by agreement with VASP.", "InGaZnO₄ is a small ordered cell, which stands for a crystal whose mixed atoms are usually disordered. Its gap and band edges may differ from a random one's by a few tenths of an eV.", "Nothing tests how far the two crystals would react in time, or whether this interface could be grown. Other faces, endings or oxygen contents can give very different values."], "substrate": {"formula": "InGaZnO4", "space_group": "R3m", "lattice_lengths_A": [3.31, 3.31, 25.721], "face": "(11-20)", "cells_in_the_ending": 1, "outer_planes_before_relaxing": "InGaZnO₄, InGaZnO₄ at 1.7 Å", "on_the_relaxed_bare_face": "each element's outermost atom lies at a depth of 0.0 Å for O, 0.3 Å for In, 0.3 Å for Ga and 0.4 Å for Zn", "hse06_gap_eV": 2.99, "r2scan_rvv10_gap_without_spin_orbit_coupling_eV": 1.71, "spin_orbit_coupling_included": true, "bare_ionisation_energy_eV": 7.15, "bare_electron_affinity_eV": 4.16}, "film": {"formula": "RbErS2", "space_group": "R-3m", "lattice_lengths_A": [3.999, 3.999, 22.825], "face": "(10-14)", "cells_in_the_ending": 1, "outer_planes_before_relaxing": "RbErS, S at 0.5 Å, RbErS at 3.1 Å", "on_the_relaxed_bare_face": "each element's outermost atom lies at a depth of 0.0 Å for Rb, 0.2 Å for S and 0.8 Å for Er", "note": "The lattice lengths are the unstrained crystal's, and the bare levels the strained film's.", "hse06_gap_eV": 3.16, "r2scan_rvv10_gap_without_spin_orbit_coupling_eV": 2.63, "spin_orbit_coupling_included": true, "bare_ionisation_energy_eV": 4.6, "bare_electron_affinity_eV": 1.44}, "fit": "3 cells of RbErS₂(10-14) on 2 of InGaZnO₄(11-20), with [12-3-1] along [2-201], in 98.3 Å² and 238 atoms; the film is strained by −3.8% and −4.3% in the plane and +1.9% along its normal", "values": {"valence_offset_eV": 1.08, "conduction_offset_eV": 1.25, "work_of_separation_J_per_m2": 1.53, "shortest_distance_across_A": 2.19, "interface_dipole_eV": -1.47, "alignment": "staggered (type II), with the lower conduction edge in InGaZnO₄ and the higher valence edge in RbErS₂"}, "standard_errors": {}, "definitions": {"valence_offset_eV": "The film's valence edge less the substrate's.", "conduction_offset_eV": "The film's conduction edge less the substrate's.", "work_of_separation_J_per_m2": "The energy to part the interface into two relaxed slabs, with the film still strained.", "shortest_distance_across_A": "The shortest distance between an atom of the substrate and one of the film.", "interface_dipole_eV": "How far joining raises the film's levels against the substrate's, from where a common vacuum level puts them."}, "search": ["the learned potential PET-MAD, with D3's dispersion, relaxed 32 placings, and has a work of separation of 1.51 J/m² for this one", "InGaZnO₄ ends, before relaxing and in one cell of its face, in InGaZnO₄, InGaZnO₄ at 1.7 Å", "RbErS₂ ends, before relaxing and in one cell of its face, in RbErS, S at 0.5 Å, RbErS at 3.1 Å", "the potential has no spin, and was given Y in place of Er"], "other_endings": [], "bonding": "shortest distance across 2.19 Å (Er–O, the film's atom first); contacts within 1.17 times their covalent radii and 0.7 Å of both atoms' shortest: Er–O 4.1 per nm² at 2.19–2.29 Å, S–Zn 2.0 per nm² at 2.34–2.61 Å, S–Ga 2.0 per nm² at 2.35–2.61 Å, S–In 2.0 per nm² at 2.49–2.64 Å, Rb–O 4.1 per nm² at 2.67–2.82 Å", "structure": {"cell_A": [[-3.822, 8.574, 0.0], [-11.466, 0.0, 0.0], [0.0, 0.0, 51.2]], "symbols": "Zn In Ga O O O O Zn In Ga O O O O Zn In Ga O O O O Zn In Ga O O O O Zn In Ga O O O O Zn In Ga O O O O Zn In Ga O O O O Zn In Ga O O O O Zn In Ga O O O O Zn In Ga O O O O Zn In Ga O O O O Zn In Ga O O O O Zn In Ga O O O O Zn In Ga O O O O Zn In Ga O O O O Zn In Ga O O O O Zn In Ga O O O O Zn In Ga O O O O Zn In Ga O O O O Zn In Ga O O O O Zn In Ga O O O O Zn In Ga O O O O S Rb Er S S Rb Er S S Rb Er S S Rb Er S S Rb Er S S Rb Er S S Rb Er S S Rb Er S S Rb Er S S Rb Er S S Rb Er S S Rb Er S S Rb Er S S Rb Er S S Rb Er S S Rb Er S S Rb Er S S Rb Er S S Rb Er S S Rb Er S S Rb Er S", "substrate_atoms": 154, "positions_from_the_learned_potential_A": [[-11.1, 0.28, 7.09], [-3.8, 3.44, 6.98], [-13.57, 6.02, 6.99], [-3.95, 5.73, 6.86], [-13.36, 7.83, 6.75], [-13.31, 4.18, 6.72], [-11.15, 2.14, 6.83], [-6.64, 8.57, 8.37], [-12.4, 3.05, 8.39], [-10.54, 6.09, 8.47], [-12.43, 6.1, 8.53], [-10.44, 8.07, 8.36], [-4.85, 4.14, 8.7], [-2.82, 2.0, 8.39], [-15.27, 8.55, 10.14], [-3.82, 2.96, 10.14], [-13.38, 6.05, 10.15], [-3.82, 6.18, 10.13], [-13.33, 8.07, 10.08], [-1.95, 4.1, 10.11], [-11.49, 1.94, 10.12], [-2.87, 0.01, 11.77], [-12.42, 3.03, 11.77], [-10.51, 6.06, 11.77], [-12.42, 6.07, 11.77], [-10.51, 8.02, 11.77], [-4.78, 4.11, 11.77], [-2.87, 1.97, 11.77], [-11.47, 0.01, 13.43], [-3.82, 3.03, 13.43], [-13.38, 6.06, 13.43], [-3.82, 6.07, 13.43], [-13.38, 8.02, 13.43], [-1.91, 4.11, 13.43], [-11.47, 1.97, 13.43], [-2.87, 0.01, 15.08], [-12.42, 3.03, 15.08], [-10.51, 6.06, 15.08], [-12.42, 6.07, 15.08], [-10.51, 8.02, 15.08], [-4.78, 4.11, 15.08], [-2.87, 1.97, 15.08], [-11.47, 0.01, 16.74], [-3.82, 3.03, 16.74], [-13.38, 6.06, 16.74], [-3.82, 6.07, 16.74], [-13.38, 8.02, 16.74], [-1.91, 4.11, 16.74], [-11.47, 1.97, 16.74], [-2.87, 0.01, 18.39], [-12.42, 3.03, 18.39], [-10.51, 6.06, 18.39], [-12.42, 6.07, 18.39], [-10.51, 8.02, 18.39], [-4.78, 4.11, 18.39], [-2.87, 1.97, 18.39], [-3.81, 8.54, 20.05], [-3.83, 2.98, 20.01], [-13.37, 6.05, 20.04], [-3.81, 6.14, 20.04], [-13.35, 8.03, 20.06], [-1.93, 4.1, 20.04], [-11.46, 1.95, 20.04], [-2.85, 0.01, 21.73], [-12.4, 3.04, 21.67], [-10.52, 6.07, 21.74], [-12.42, 6.03, 21.7], [-10.52, 8.04, 21.77], [-4.86, 4.13, 21.5], [-2.85, 2.01, 21.75], [-11.45, 0.09, 23.36], [-3.84, 3.33, 23.21], [-13.45, 5.99, 23.33], [-3.84, 5.67, 23.3], [-13.47, 7.87, 23.35], [-13.24, 4.05, 23.42], [-11.38, 2.07, 23.3], [-5.37, 0.28, 7.09], [-9.53, 3.44, 6.98], [-7.84, 6.02, 6.99], [-9.68, 5.73, 6.86], [-7.63, 7.83, 6.75], [-7.58, 4.18, 6.72], [-5.42, 2.14, 6.83], [-12.37, 8.57, 8.37], [-6.66, 3.05, 8.39], [-4.81, 6.09, 8.47], [-6.7, 6.1, 8.53], [-4.71, 8.07, 8.36], [-10.59, 4.14, 8.7], [-8.55, 2.0, 8.39], [-9.53, 8.55, 10.14], [-9.55, 2.96, 10.14], [-7.65, 6.05, 10.15], [-9.55, 6.18, 10.13], [-7.6, 8.07, 10.08], [-7.68, 4.1, 10.11], [-5.75, 1.94, 10.12], [-8.6, 0.01, 11.77], [-6.69, 3.03, 11.77], [-4.78, 6.06, 11.77], [-6.69, 6.07, 11.77], [-4.78, 8.02, 11.77], [-10.51, 4.11, 11.77], [-8.6, 1.97, 11.77], [-5.73, 0.01, 13.43], [-9.55, 3.03, 13.43], [-7.64, 6.06, 13.43], [-9.55, 6.07, 13.43], [-7.64, 8.02, 13.43], [-7.64, 4.11, 13.43], [-5.73, 1.97, 13.43], [-8.6, 0.01, 15.08], [-6.69, 3.03, 15.08], [-4.78, 6.06, 15.08], [-6.69, 6.07, 15.08], [-4.78, 8.02, 15.08], [-10.51, 4.11, 15.08], [-8.6, 1.97, 15.08], [-5.73, 0.01, 16.74], [-9.55, 3.03, 16.74], [-7.64, 6.06, 16.74], [-9.55, 6.07, 16.74], [-7.64, 8.02, 16.74], [-7.64, 4.11, 16.74], [-5.73, 1.97, 16.74], [-8.6, 0.01, 18.39], [-6.69, 3.03, 18.39], [-4.78, 6.06, 18.39], [-6.69, 6.07, 18.39], [-4.78, 8.02, 18.39], [-10.51, 4.11, 18.39], [-8.6, 1.97, 18.39], [-9.56, 8.54, 20.04], [-9.55, 3.01, 20.02], [-7.64, 6.06, 20.05], [-9.56, 6.14, 20.07], [-7.63, 8.06, 20.07], [-7.66, 4.11, 20.04], [-5.75, 1.93, 20.02], [-12.48, 8.52, 21.77], [-6.69, 3.0, 21.68], [-4.78, 6.06, 21.7], [-6.7, 6.17, 21.71], [-4.75, 8.03, 21.78], [-10.5, 4.13, 21.63], [-8.61, 1.92, 21.72], [-5.66, 0.17, 23.23], [-9.51, 3.15, 23.22], [-7.69, 6.01, 23.33], [-9.63, 6.03, 23.43], [-7.64, 8.05, 23.42], [-7.65, 4.12, 23.21], [-5.55, 2.07, 23.23], [-4.96, 3.99, 44.22], [-10.65, 1.39, 44.48], [-2.4, 4.28, 43.65], [-2.25, 1.57, 43.62], [-4.96, 1.43, 41.0], [-14.44, 7.37, 40.95], [-2.27, 1.59, 40.83], [-11.11, 1.81, 40.56], [-2.39, 1.68, 38.06], [-2.91, 4.75, 37.78], [-11.19, 1.9, 37.78], [-14.9, 7.83, 37.51], [-6.2, 7.67, 35.04], [-2.9, 2.17, 34.77], [-3.54, 7.89, 34.77], [-3.42, 5.24, 34.49], [-3.64, 7.94, 32.03], [-11.81, 2.44, 31.75], [-3.52, 5.3, 31.75], [-3.41, 2.66, 31.48], [-6.16, 2.56, 28.97], [-4.17, 8.5, 28.73], [-3.49, 2.73, 28.68], [-12.35, 2.96, 28.31], [-3.56, 2.79, 25.8], [-6.66, 2.99, 25.57], [-3.48, 0.08, 25.54], [-0.86, 0.26, 25.54], [-13.88, 6.85, 44.22], [-8.11, 4.25, 44.48], [-11.32, 7.13, 43.65], [-11.17, 4.43, 43.62], [-2.42, 4.29, 41.0], [-8.07, 1.65, 40.95], [-11.19, 4.45, 40.83], [-8.56, 4.66, 40.56], [-11.31, 4.54, 38.06], [-11.83, 7.61, 37.78], [-8.64, 4.75, 37.78], [-8.53, 2.11, 37.51], [-11.29, 1.95, 35.04], [-11.82, 5.03, 34.77], [-8.63, 2.17, 34.77], [-12.34, 8.1, 34.49], [-8.73, 2.23, 32.03], [-9.26, 5.3, 31.75], [-12.44, 8.16, 31.75], [-12.33, 5.52, 31.48], [-3.64, 5.4, 29.03], [-9.28, 2.76, 28.82], [-12.46, 5.58, 28.68], [-9.82, 5.82, 28.44], [-12.58, 5.7, 25.8], [-4.22, 5.85, 25.95], [-12.37, 2.96, 25.21], [-9.75, 3.25, 25.71], [-7.51, 1.14, 44.22], [-5.56, 7.1, 44.48], [-4.95, 1.42, 43.65], [-8.62, 7.29, 43.62], [-11.33, 7.14, 41.0], [-5.52, 4.51, 40.95], [-8.64, 7.3, 40.83], [-6.01, 7.52, 40.56], [-8.76, 7.39, 38.06], [-5.46, 1.89, 37.78], [-6.1, 7.61, 37.78], [-5.98, 4.97, 37.51], [-8.75, 4.81, 35.04], [-9.27, 7.88, 34.77], [-6.08, 5.03, 34.77], [-5.97, 2.39, 34.49], [-6.19, 5.09, 32.03], [-6.71, 8.16, 31.75], [-6.07, 2.45, 31.75], [-9.78, 8.38, 31.48], [-12.55, 8.26, 29.0], [-6.74, 5.6, 28.79], [-9.89, 8.47, 28.68], [-3.42, 0.08, 28.4], [-9.97, 8.56, 25.87], [-9.2, 0.2, 25.83], [-9.94, 5.92, 25.63], [-7.24, 6.0, 25.65]], "relaxed_positions_A": [[-11.1, 0.28, 7.09], [-3.8, 3.44, 6.98], [-13.57, 6.02, 6.99], [-3.95, 5.73, 6.86], [-13.36, 7.83, 6.75], [-13.31, 4.18, 6.72], [-11.15, 2.14, 6.83], [-6.64, 8.57, 8.37], [-12.4, 3.05, 8.39], [-10.54, 6.09, 8.47], [-12.43, 6.1, 8.53], [-10.44, 8.07, 8.36], [-4.85, 4.14, 8.7], [-2.82, 2.0, 8.39], [-15.27, 8.55, 10.14], [-3.82, 2.96, 10.14], [-13.38, 6.05, 10.15], [-3.82, 6.18, 10.13], [-13.33, 8.07, 10.08], [-1.95, 4.1, 10.11], [-11.49, 1.94, 10.12], [-2.87, 0.01, 11.77], [-12.42, 3.03, 11.77], [-10.51, 6.06, 11.77], [-12.42, 6.07, 11.77], [-10.51, 8.02, 11.77], [-4.78, 4.11, 11.77], [-2.87, 1.97, 11.77], [-11.47, 0.01, 13.43], [-3.82, 3.03, 13.43], [-13.38, 6.06, 13.43], [-3.82, 6.07, 13.43], [-13.38, 8.02, 13.43], [-1.91, 4.11, 13.43], [-11.47, 1.97, 13.43], [-2.87, 0.01, 15.08], [-12.42, 3.03, 15.08], [-10.51, 6.06, 15.08], [-12.42, 6.07, 15.08], [-10.51, 8.02, 15.08], [-4.78, 4.11, 15.08], [-2.87, 1.97, 15.08], [-11.47, 0.01, 16.74], [-3.82, 3.03, 16.74], [-13.38, 6.06, 16.74], [-3.82, 6.07, 16.74], [-13.38, 8.02, 16.74], [-1.91, 4.11, 16.74], [-11.47, 1.97, 16.74], [-2.87, 0.01, 18.39], [-12.42, 3.03, 18.39], [-10.51, 6.06, 18.39], [-12.42, 6.07, 18.39], [-10.51, 8.02, 18.39], [-4.78, 4.11, 18.39], [-2.87, 1.97, 18.39], [-3.81, 8.55, 20.06], [-3.83, 2.98, 20.01], [-13.38, 6.05, 20.05], [-3.82, 6.14, 20.04], [-13.35, 8.02, 20.06], [-1.93, 4.1, 20.04], [-11.46, 1.95, 20.03], [-2.86, 0.02, 21.74], [-12.4, 3.04, 21.67], [-10.52, 6.08, 21.75], [-12.42, 6.03, 21.71], [-10.52, 8.04, 21.78], [-4.86, 4.13, 21.5], [-2.85, 2.01, 21.74], [-11.46, 0.1, 23.36], [-3.84, 3.32, 23.21], [-13.45, 5.99, 23.34], [-3.84, 5.67, 23.29], [-13.49, 7.87, 23.34], [-13.24, 4.04, 23.42], [-11.39, 2.08, 23.31], [-5.37, 0.28, 7.09], [-9.53, 3.44, 6.98], [-7.84, 6.02, 6.99], [-9.68, 5.73, 6.86], [-7.63, 7.83, 6.75], [-7.58, 4.18, 6.72], [-5.42, 2.14, 6.83], [-12.37, 8.57, 8.37], [-6.66, 3.05, 8.39], [-4.81, 6.09, 8.47], [-6.7, 6.1, 8.53], [-4.71, 8.07, 8.36], [-10.59, 4.14, 8.7], [-8.55, 2.0, 8.39], [-9.53, 8.55, 10.14], [-9.55, 2.96, 10.14], [-7.65, 6.05, 10.15], [-9.55, 6.18, 10.13], [-7.6, 8.07, 10.08], [-7.68, 4.1, 10.11], [-5.75, 1.94, 10.12], [-8.6, 0.01, 11.77], [-6.69, 3.03, 11.77], [-4.78, 6.06, 11.77], [-6.69, 6.07, 11.77], [-4.78, 8.02, 11.77], [-10.51, 4.11, 11.77], [-8.6, 1.97, 11.77], [-5.73, 0.01, 13.43], [-9.55, 3.03, 13.43], [-7.64, 6.06, 13.43], [-9.55, 6.07, 13.43], [-7.64, 8.02, 13.43], [-7.64, 4.11, 13.43], [-5.73, 1.97, 13.43], [-8.6, 0.01, 15.08], [-6.69, 3.03, 15.08], [-4.78, 6.06, 15.08], [-6.69, 6.07, 15.08], [-4.78, 8.02, 15.08], [-10.51, 4.11, 15.08], [-8.6, 1.97, 15.08], [-5.73, 0.01, 16.74], [-9.55, 3.03, 16.74], [-7.64, 6.06, 16.74], [-9.55, 6.07, 16.74], [-7.64, 8.02, 16.74], [-7.64, 4.11, 16.74], [-5.73, 1.97, 16.74], [-8.6, 0.01, 18.39], [-6.69, 3.03, 18.39], [-4.78, 6.06, 18.39], [-6.69, 6.07, 18.39], [-4.78, 8.02, 18.39], [-10.51, 4.11, 18.39], [-8.6, 1.97, 18.39], [-9.56, 8.55, 20.05], [-9.55, 3.01, 20.02], [-7.65, 6.06, 20.06], [-9.56, 6.14, 20.07], [-7.63, 8.05, 20.07], [-7.67, 4.11, 20.04], [-5.76, 1.93, 20.01], [-12.48, 8.52, 21.77], [-6.69, 3.0, 21.68], [-4.78, 6.06, 21.71], [-6.7, 6.18, 21.72], [-4.75, 8.03, 21.77], [-10.5, 4.14, 21.62], [-8.61, 1.92, 21.72], [-5.68, 0.16, 23.28], [-9.51, 3.16, 23.22], [-7.69, 6.02, 23.35], [-9.64, 6.02, 23.44], [-7.65, 8.05, 23.43], [-7.65, 4.13, 23.19], [-5.56, 2.07, 23.22], [-4.94, 3.97, 44.14], [-10.63, 1.36, 44.4], [-2.38, 4.25, 43.58], [-2.23, 1.54, 43.54], [-4.94, 1.4, 40.92], [-14.42, 7.34, 40.87], [-2.25, 1.56, 40.75], [-11.09, 1.78, 40.48], [-2.37, 1.65, 37.98], [-2.89, 4.72, 37.7], [-11.17, 1.87, 37.7], [-14.88, 7.8, 37.43], [-6.18, 7.64, 34.96], [-2.88, 2.14, 34.69], [-3.51, 7.86, 34.69], [-3.4, 5.22, 34.41], [-3.61, 7.92, 31.95], [-11.78, 2.41, 31.67], [-3.5, 5.28, 31.67], [-3.39, 2.63, 31.4], [-6.14, 2.53, 28.93], [-4.16, 8.48, 28.7], [-3.47, 2.71, 28.66], [-12.36, 2.96, 28.26], [-3.55, 2.76, 25.77], [-6.66, 2.98, 25.57], [-3.47, 0.07, 25.52], [-0.88, 0.27, 25.51], [-13.86, 6.82, 44.14], [-8.08, 4.22, 44.4], [-11.3, 7.11, 43.58], [-11.14, 4.4, 43.54], [-2.39, 4.26, 40.92], [-8.05, 1.62, 40.87], [-11.16, 4.42, 40.75], [-8.54, 4.64, 40.48], [-11.28, 4.51, 37.98], [-11.81, 7.58, 37.7], [-8.62, 4.73, 37.7], [-8.51, 2.08, 37.43], [-11.27, 1.92, 34.96], [-11.8, 5.0, 34.69], [-8.61, 2.14, 34.69], [-12.32, 8.07, 34.41], [-8.71, 2.2, 31.95], [-9.24, 5.27, 31.67], [-12.42, 8.13, 31.67], [-12.31, 5.49, 31.4], [-3.61, 5.37, 28.98], [-9.27, 2.75, 28.77], [-12.44, 5.56, 28.65], [-9.83, 5.82, 28.39], [-12.56, 5.69, 25.78], [-4.22, 5.84, 25.94], [-12.38, 2.96, 25.18], [-9.77, 3.26, 25.69], [-7.49, 1.11, 44.14], [-5.53, 7.08, 44.4], [-4.92, 1.39, 43.58], [-8.6, 7.26, 43.54], [-11.31, 7.12, 40.92], [-5.5, 4.48, 40.87], [-8.62, 7.28, 40.75], [-5.99, 7.49, 40.48], [-8.74, 7.37, 37.98], [-5.44, 1.86, 37.7], [-6.07, 7.58, 37.7], [-5.96, 4.94, 37.43], [-8.72, 4.78, 34.96], [-9.25, 7.86, 34.69], [-6.06, 5.0, 34.69], [-5.95, 2.36, 34.41], [-6.16, 5.06, 31.95], [-6.69, 8.13, 31.67], [-6.05, 2.42, 31.67], [-9.76, 8.35, 31.4], [-12.52, 8.23, 28.96], [-6.74, 5.59, 28.77], [-9.88, 8.46, 28.65], [-3.44, 0.08, 28.35], [-9.96, 8.53, 25.84], [-9.21, 0.2, 25.81], [-9.93, 5.91, 25.62], [-7.26, 6.01, 25.66]], "largest_force_eV_per_A": 0.043}, "notes_on_the_results": {"warnings": ["In the slab of RbErS₂, the elements' potentials have shifted from the bulk's by amounts that differ by 0.27 eV, and their mean places its edges."]}, "run_times": ["structure search with the learned potential PET-MAD and D3 (238 atoms): 684 s on 16 vCPUs (AMD EPYC).", "r²SCAN+rVV10 potentials and edges of a bulk crystal in our DFT code, 2 runs (4 to 7 atoms): 7 to 11 s each on 16 vCPUs (AMD EPYC, Intel Xeon).", "HSE06 band edges of a bulk crystal in our DFT code (7 atoms): 10 s on 16 vCPUs (AMD EPYC).", "HSE06 band edges of a bulk crystal in our DFT code (4 atoms): 19 s on 16 vCPUs (AMD EPYC).", "r²SCAN+rVV10 relaxation of a slab in our DFT code, 3 runs (84 to 238 atoms): 130 to 506 s each on 16 vCPUs (AMD EPYC, Intel Xeon).", "r²SCAN+rVV10 single point of a slab in our DFT code, 3 runs (84 to 238 atoms): 49 to 334 s each on 16 vCPUs (AMD EPYC, Intel Xeon)."]}